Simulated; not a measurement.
{"series": "Paramagnetic pairs with Zr on a site of Al in wurtzite AlN, at the charge +1", "what_changes": "its partner (a small v is a vacancy)", "about": "These values are gathered from the members' own records, and the series may have further members that aren't given here. A pair of members is compared in the methods that have both. The methods disagree on it if two put it in opposite orders, each by more than any stated margin, and it's otherwise too close to tell if one is within that margin. Signs are counted likewise. A percentage is null where the mean size is within the margin. Agreement between methods doesn't show that they're right.", "quantities": [{"quantity": "the principal hyperfine coupling of ²⁷Al, for the shell and along the axis where it's largest in HSE06, in MHz", "methods_and_checks": ["These are calculated by DFT in VASP, in HSE06, a dielectric-dependent PBE0, r²SCAN and PBEsol, all at HSE06's static structure, with no spin–orbit coupling. Even in the hybrids, a small isotropic part can be off by tens of per cent or more for that reason, as each record's tests on radicals show. Each cell has one k-point. For the same spin density a coupling goes as 1/S. Against measured couplings, HSE06's median error in size was 7% for nuclei other than transition-metal guests' own, which passed our check, and 39% for those, which missed it: d³ and d⁵ ions were too small, and the d⁷ and d⁸ ions of Co, Ni and Cu too large."], "members": [{"member": "Be_Al, S = 1/2", "note": "a small coupling of Zr is rough", "HSE06": -29.4, "DD-PBE0": -29.2, "r²SCAN": -29.1, "PBEsol": -22.2}, {"member": "C_N, S = 1/2", "note": "a small coupling of Zr is rough", "HSE06": -25.4, "DD-PBE0": -25.3, "r²SCAN": -26.3, "PBEsol": -19.7}, {"member": "Ca_Al, S = 1/2", "note": "a small coupling of Zr is rough", "HSE06": -29.7, "DD-PBE0": -29.6, "r²SCAN": -27.3, "PBEsol": -19.9}, {"member": "Ge_Al, S = 1/2", "note": "a small coupling of Zr is rough; the PAW file's error in its metal's a is large; never the lowest charge. In PBEsol this coupling differs between the one k-point and a mesh by 20% of the larger.", "HSE06": 21.7, "DD-PBE0": 21.9, "r²SCAN": 19.3, "PBEsol": 19.8}, {"member": "H_i, S = 1/2", "note": "a small coupling of Zr is rough; never the lowest charge. In PBEsol this coupling differs between the one k-point and a mesh by 12% of the larger.", "HSE06": 31.5, "DD-PBE0": 31.9, "r²SCAN": 34.2, "PBEsol": 33.8}, {"member": "Hf_Al, S = 1/2", "note": "a small coupling of Zr is rough; the PAW file's error in its metal's a is large. In PBEsol this coupling differs between the one k-point and a mesh by 18% of the larger.", "HSE06": 17.5, "DD-PBE0": 17.7, "r²SCAN": 18.0, "PBEsol": 20.5}, {"member": "Mg_Al, S = 1/2", "note": "a small coupling of Zr is rough", "HSE06": -28.2, "DD-PBE0": -27.9, "r²SCAN": -24.0, "PBEsol": -16.2}, {"member": "N_i, S = 1/2", "note": "a small coupling of Zr is rough", "HSE06": 76.0, "DD-PBE0": 76.7, "r²SCAN": 77.6, "PBEsol": 78.1}, {"member": "O_N, S = 1/2", "note": "a small coupling of Zr is rough; the PAW file's error in its metal's a is large", "HSE06": 22.3, "DD-PBE0": 22.6, "r²SCAN": 24.1, "PBEsol": 25.9}, {"member": "S_N, S = 1/2", "note": "a small coupling of Zr is rough; the PAW file's error in its metal's a is large", "HSE06": 37.0, "DD-PBE0": 37.3, "r²SCAN": 42.1, "PBEsol": 41.4}, {"member": "Si_Al, S = 1/2", "note": "a small coupling of Zr is rough; the PAW file's error in its metal's a is large. In PBEsol this coupling differs between the one k-point and a mesh by 12% of the larger.", "HSE06": 24.9, "DD-PBE0": 25.2, "r²SCAN": 27.8, "PBEsol": 31.1}, {"member": "Ti_Al, S = 1/2", "note": "a small coupling of Zr is rough; the PAW file's error in its metal's a is large", "HSE06": 24.9, "DD-PBE0": 25.2, "r²SCAN": 26.1, "PBEsol": 28.0}, {"member": "Zn_Al, S = 1/2", "note": "a small coupling of Zr is rough", "HSE06": -25.8, "DD-PBE0": -25.5, "r²SCAN": -22.8, "PBEsol": -16.1}, {"member": "Zr_Al, S = 1/2", "note": "a small coupling of Zr is rough; the PAW file's error in its metal's a is large. In PBEsol this coupling differs between the one k-point and a mesh by 13% of the larger.", "HSE06": 14.8, "DD-PBE0": 14.9, "r²SCAN": 15.0, "PBEsol": 16.9}, {"member": "v_Al, S = 3/2", "note": "another state is close; a small coupling of Zr is rough", "HSE06": -10.2, "DD-PBE0": -10.1, "r²SCAN": -10.3, "PBEsol": -8.94}, {"member": "v_N, S = 1/2", "note": "a small coupling of Zr is rough; the PAW file's error in its metal's a is large", "HSE06": 136.0, "DD-PBE0": 136.0, "r²SCAN": 159.0, "PBEsol": 136.0}], "agreement": {"margin": 1.0, "all methods": {"on_each_member's_sign": {"agree": 16, "disagree": 0}, "on_each_pair's_order": {"agree": 112, "disagree": 1, "too_close_to_tell": 7}}, "DD-PBE0 against HSE06": {"on_each_member's_sign": {"agree": 16, "disagree": 0}, "on_each_pair's_order": {"agree": 116, "disagree": 0, "too_close_to_tell": 4}, "mean_difference": 0.244, "mean_absolute_difference_as_percent_of_the_mean_size": 0.7, "mean_absolute_difference_in_changes_between_members_as_percent_of_their_mean_size": 0.4}, "r²SCAN against HSE06": {"on_each_member's_sign": {"agree": 16, "disagree": 0}, "on_each_pair's_order": {"agree": 114, "disagree": 1, "too_close_to_tell": 5}, "mean_difference": 2.84, "mean_absolute_difference_as_percent_of_the_mean_size": 9.4, "mean_absolute_difference_in_changes_between_members_as_percent_of_their_mean_size": 10.0}, "PBEsol against HSE06": {"on_each_member's_sign": {"agree": 16, "disagree": 0}, "on_each_pair's_order": {"agree": 112, "disagree": 1, "too_close_to_tell": 7}, "mean_difference": 4.41, "mean_absolute_difference_as_percent_of_the_mean_size": 13.4, "mean_absolute_difference_in_changes_between_members_as_percent_of_their_mean_size": 9.3}}}, {"quantity": "the principal hyperfine coupling of ¹⁴N, for the shell and along the axis where it's largest in HSE06, in MHz", "methods_and_checks": ["These are calculated by DFT in VASP, in HSE06, a dielectric-dependent PBE0, r²SCAN and PBEsol, all at HSE06's static structure, with no spin–orbit coupling. Even in the hybrids, a small isotropic part can be off by tens of per cent or more for that reason, as each record's tests on radicals show. Each cell has one k-point. For the same spin density a coupling goes as 1/S. Against measured couplings, HSE06's median error in size was 7% for nuclei other than transition-metal guests' own, which passed our check, and 39% for those, which missed it: d³ and d⁵ ions were too small, and the d⁷ and d⁸ ions of Co, Ni and Cu too large."], "members": [{"member": "Be_Al, S = 1/2", "note": "a small coupling of Zr is rough", "HSE06": 93.6, "DD-PBE0": 92.9, "r²SCAN": 112.0, "PBEsol": 71.4}, {"member": "C_N, S = 1/2", "note": "a small coupling of Zr is rough", "HSE06": 10.9, "DD-PBE0": 10.9, "r²SCAN": 12.5, "PBEsol": 10.5}, {"member": "Ca_Al, S = 1/2", "note": "a small coupling of Zr is rough", "HSE06": 96.1, "DD-PBE0": 95.2, "r²SCAN": 109.0, "PBEsol": 67.0}, {"member": "Ge_Al, S = 1/2", "note": "a small coupling of Zr is rough; the PAW file's error in its metal's a is large; never the lowest charge. In PBEsol this coupling differs between the one k-point and a mesh by 28% of the larger.", "HSE06": 5.53, "DD-PBE0": 5.58, "r²SCAN": 8.49, "PBEsol": 11.3}, {"member": "H_i, S = 1/2", "note": "a small coupling of Zr is rough; never the lowest charge", "HSE06": 22.5, "DD-PBE0": 22.4, "r²SCAN": 25.1, "PBEsol": 19.6}, {"member": "Hf_Al, S = 1/2", "note": "a small coupling of Zr is rough; the PAW file's error in its metal's a is large. In PBEsol this coupling differs between the one k-point and a mesh by 12% of the larger.", "HSE06": 12.3, "DD-PBE0": 12.3, "r²SCAN": 14.4, "PBEsol": 11.9}, {"member": "Mg_Al, S = 1/2", "note": "a small coupling of Zr is rough", "HSE06": 79.2, "DD-PBE0": 78.2, "r²SCAN": 83.3, "PBEsol": 45.8}, {"member": "N_i, S = 1/2", "note": "a small coupling of Zr is rough", "HSE06": 82.3, "DD-PBE0": 81.3, "r²SCAN": 98.2, "PBEsol": 65.1}, {"member": "O_N, S = 1/2", "note": "a small coupling of Zr is rough; the PAW file's error in its metal's a is large", "HSE06": -4.64, "DD-PBE0": -4.56, "r²SCAN": -2.14, "PBEsol": -4.43}, {"member": "S_N, S = 1/2", "note": "a small coupling of Zr is rough; the PAW file's error in its metal's a is large", "HSE06": 3.66, "DD-PBE0": 3.66, "r²SCAN": 6.03, "PBEsol": 3.37}, {"member": "Si_Al, S = 1/2", "note": "a small coupling of Zr is rough; the PAW file's error in its metal's a is large. In PBEsol this coupling differs between the one k-point and a mesh by 14% of the larger.", "HSE06": 5.15, "DD-PBE0": 5.23, "r²SCAN": 8.18, "PBEsol": 6.38}, {"member": "Ti_Al, S = 1/2", "note": "a small coupling of Zr is rough; the PAW file's error in its metal's a is large", "HSE06": -5.54, "DD-PBE0": -5.5, "r²SCAN": -4.36, "PBEsol": -5.6}, {"member": "Zn_Al, S = 1/2", "note": "a small coupling of Zr is rough", "HSE06": 75.2, "DD-PBE0": 74.2, "r²SCAN": 82.8, "PBEsol": 47.9}, {"member": "Zr_Al, S = 1/2", "note": "a small coupling of Zr is rough; the PAW file's error in its metal's a is large", "HSE06": 11.1, "DD-PBE0": 11.1, "r²SCAN": 13.1, "PBEsol": 10.6}, {"member": "v_Al, S = 3/2", "note": "another state is close; a small coupling of Zr is rough", "HSE06": 34.5, "DD-PBE0": 34.3, "r²SCAN": 41.6, "PBEsol": 28.5}, {"member": "v_N, S = 1/2", "note": "a small coupling of Zr is rough; the PAW file's error in its metal's a is large", "HSE06": 21.5, "DD-PBE0": 21.5, "r²SCAN": 24.3, "PBEsol": 19.4}], "agreement": {"margin": 1.0, "all methods": {"on_each_member's_sign": {"agree": 16, "disagree": 0}, "on_each_pair's_order": {"agree": 111, "disagree": 2, "too_close_to_tell": 7}}, "DD-PBE0 against HSE06": {"on_each_member's_sign": {"agree": 16, "disagree": 0}, "on_each_pair's_order": {"agree": 116, "disagree": 0, "too_close_to_tell": 4}, "mean_difference": -0.291, "mean_absolute_difference_as_percent_of_the_mean_size": 0.9, "mean_absolute_difference_in_changes_between_members_as_percent_of_their_mean_size": 1.1}, "r²SCAN against HSE06": {"on_each_member's_sign": {"agree": 16, "disagree": 0}, "on_each_pair's_order": {"agree": 114, "disagree": 1, "too_close_to_tell": 5}, "mean_difference": 5.57, "mean_absolute_difference_as_percent_of_the_mean_size": 15.8, "mean_absolute_difference_in_changes_between_members_as_percent_of_their_mean_size": 13.2}, "PBEsol against HSE06": {"on_each_member's_sign": {"agree": 16, "disagree": 0}, "on_each_pair's_order": {"agree": 111, "disagree": 2, "too_close_to_tell": 7}, "mean_difference": -8.41, "mean_absolute_difference_as_percent_of_the_mean_size": 26.4, "mean_absolute_difference_in_changes_between_members_as_percent_of_their_mean_size": 32.9}}}]}